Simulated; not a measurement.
{"property": "local vibrational modes of a defect", "host": "θ-Al₂O₃", "formula": "Al2O3", "defect": "N on a site of O", "symbol": "N_O", "charge": "+2", "space_group_of_the_host": "C2/m", "series": ["Local modes of an atom on a site of O in θ-Al₂O₃", "Local modes of N_O in θ-Al₂O₃, by charge", "Local modes of N_O(+2) across hosts"], "method": "Every value is calculated by DFT, and not measured, in the plane-wave PAW program VASP 6.6.1, and is in the meta-GGA r²SCAN unless it's under another method's name. The cell has 100 sites, on the lattice of r²SCAN in our DFT code, with one mean-value k-point, a cutoff of 500 eV and the PAW files Al, N_GW_new and O_GW_new. Its charge has a uniform background, and its forces no correction for that. Each run began with a rough one in PBEsol, from neutral atoms, whose mismatch in charge can set off a BRMIX warning there. The form and spin that it starts from were the lowest at this charge in HSE06, in a search of many sites, shapes and spins in our DFT code, on an earlier build, in which this charge is stable for some Fermi levels. That leaves out states whose carrier spreads into the host's bands. Such a search misses a lower form in about 4% of cases. r²SCAN relaxed that start, and moved the light atom (N#1) by ±0.02 Å along three axes. The other force constants began as the perfect supercell's in r²SCAN, with guessed springs for new bonds. Those that a local mode needs were then calculated, by further moves along it, until at least 95% of it lay along calculated moves. That analysis is by our own code. To compare methods, the screened hybrid HSE06 and the GGAs PBEsol and RPBE were each set to relax the defect in that cell, and to move it there along the highest of those modes, up to three (only the highest of a degenerate set), allowing for a small change in their shape. All keep that one lattice. Each method's own would change its values. There is no dispersion term, spin–orbit coupling, temperature or zero-point expansion of the lattice.", "lab_check": "For modes of heavier atoms, r²SCAN passed a check against 45 measured lines in semiconductors, with none in an oxide. It found no mode for one. Its harmonic values of the rest were 2.0% off on average and 9% at worst, and its changes between defects in one host were 8% off, with the right sign in 269 of the 270 that were over 3%. HSE06 was about 2% off, and PBEsol and RPBE 3 to 4% too low. Over both H and heavier atoms, 45 isotope shifts were 4.6% off. Most of the measured lines were read in abstracts, reviews and tables, and no mode in a gap of the host's bands was among them.", "known_error": "In 95 defects in oxides, nitrides and other crystals with wide gaps, a cell of about twice this size changed local modes by 0.5% on average and 2.6% at most, but for one that relaxed otherwise. A 2×2×2 k-mesh changed those of about 120 defects by 0.2% on average and 3% at most. Harder PAW files at 950 eV changed 115 defects' modes by 0.5% on average and 7% at most. Moving every atom changed three defects' by at most 0.2%. A mode near a band's edge can count as local in one cell and not in another, and one can be missed if it's weakly localised, above all in a gap, or if it lies mostly on a displaced neighbour. Under 1,000 cm⁻¹ HSE06's values, which come from its forces, are now and then rough. ", "definitions": "A local mode here lies outside the perfect crystal's phonon bands (over 1% above their top, or in a gap and 2.5% clear of them), and has at least 30% of its kinetic energy on the light atoms and their neighbours. The defect's other atoms may have modes of their own, which are given apart, and only where they were calculated and lie over 2% above the bands. The point group is that of the atoms within about 3 Å of the defect, to 0.05 Å. Modes that it makes degenerate are given as one, at their mean, since the cell's shape and its k-points can split them, and can lower the point group too. Wavenumbers are harmonic unless they're called anharmonic, and are for each element's commonest isotope. Whether a mode shows in infrared absorption or Raman scattering isn't calculated. A light atom's force constants and own wavenumbers are with every other atom held, along its three principal axes, and aren't lines of a spectrum. Its quartiles are those of the wavenumbers among which its kinetic energy along that axis is shared once all atoms move. Inside the host's bands these are rough, since they rest mostly on the perfect crystal's force constants, and are no sharp lines. A small v is a vacancy.", "notes": ["In the search this charge was not stable in r²SCAN, so it may not occur in equilibrium."], "structure_in_r²SCAN": {"shape": "One N lies 0.85 Å from a 3-fold site of O, with 1 O at 1.40 Å and 2 Al at 1.90 to 2.07 Å. Of the host's other atoms, these have drawn apart: Al–O from 1.87 to 2.91 Å.", "point_group": "C1", "atoms_Å": {"N#1": "0.000 0.000 0.000", "O#2": "-1.279 -0.438 0.359", "Al#3": "0.979 0.476 1.562", "Al#4": "0.814 -1.057 -1.587"}, "largest_force_left_eV/Å": 0.008}, "electrons_in_r²SCAN": {"net_spin_μB": 1, "moments_in_the_atoms'_spheres_μB": {"N#1": 0.54, "O#2": 0.16}, "least_gap_within_one_spin_at_the_k_point_eV": 2.28, "energies_of_other_net_spins_above_it_unrelaxed_eV": {"3 μB": 5.25}}, "top_of_the_host's_phonon_bands_in_r²SCAN": "955 cm⁻¹, from the force constants of a perfect cell of 190 sites. Those lack the long-range field of the longest longitudinal optical waves, which may lie higher, or in a gap. Without that field a gap among the optical bands can also close, and a mode in it then isn't listed.", "local_modes": [{"r²SCAN_wavenumber_cm⁻¹": 1031, "degeneracy": 1, "lies": "8% above the host's phonon bands", "motion": "It mainly stretches O#2–N#1.", "shares_of_its_kinetic_energy": {"N#1": 0.55, "O#2": 0.42}, "moves_for_a_longest_of_1": {"N#1": "0.95 0.32 -0.04", "O#2": "-0.77 -0.25 0.07", "Al#3": "-0.03 -0.05 -0.10"}, "changes_of_bonds_with_those_moves": {"N#1–O#2": 1.78, "N#1–Al#3": -0.65, "N#1–Al#4": -0.27}, "isotopes_in_r²SCAN": [{"change": "¹⁵N in place of ¹⁴N at N#1", "wavenumber_cm⁻¹": 1012, "shift_cm⁻¹": -18.8}, {"change": "¹⁸O in place of ¹⁶O at O#2", "wavenumber_cm⁻¹": 1007, "shift_cm⁻¹": -23.8}], "by_method_cm⁻¹": {"r²SCAN": 1031, "HSE06": 1127, "PBEsol": 1055, "RPBE": 1009}, "methods'_range_as_%_of_their_mean": 11.1}], "light_atoms_in_r²SCAN": [{"atom": "N#1", "neighbours_Å": {"O#2": 1.399, "Al#3": 1.903, "Al#4": 2.073}, "principal_axes": [{"axis": "-0.93 -0.33 -0.13", "force_constant_eV/Å²": 34.0, "own_wavenumber_cm⁻¹": 813, "quartiles_cm⁻¹": [330, 1030, 1030]}, {"axis": "-0.21 0.21 0.95", "force_constant_eV/Å²": 21.2, "own_wavenumber_cm⁻¹": 641, "quartiles_cm⁻¹": [430, 710, 750]}, {"axis": "-0.29 0.92 -0.27", "force_constant_eV/Å²": 7.95, "own_wavenumber_cm⁻¹": 393, "quartiles_cm⁻¹": [310, 380, 420]}]}], "bonds_by_method_Å": {"N#1–O#2": {"r²SCAN": 1.399, "HSE06": 1.371, "PBEsol": 1.385, "RPBE": 1.404}}, "host_crystal": {"primitive_cell_Å": ["0.0000 2.9100 0.0000", "-1.3533 0.0000 5.4554", "5.9045 -1.4550 -0.0128"], "supercell_matrices": {"100 sites": [[-2, 1, 1], [-3, -1, -1], [0, -2, 0]]}}, "run_times": ["r²SCAN relaxation, force constants and local modes, in VASP, in the small cell (100 atoms): 1,891 s on 16 vCPUs (AMD EPYC).", "HSE06 relaxation and displacements, in VASP, in the small cell (100 atoms): 3,638 s on 32 vCPUs (AMD EPYC).", "PBEsol relaxation and displacements, in VASP, in the small cell (100 atoms): 908 s on 16 vCPUs (AMD EPYC).", "RPBE relaxation and displacements, in VASP, in the small cell (100 atoms): 411 s on 16 vCPUs (AMD EPYC).", "r²SCAN single point at another spin, in VASP, in the small cell (100 atoms): 156 s on 16 vCPUs (AMD EPYC)."]}